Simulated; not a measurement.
{"property": "energy of a planar fault", "host": "GaN", "host_structure": "wurtzite", "fault": "inversion domain boundary of the type IDB* on (1 0 -1 0)", "condition": "2×10²⁰ free holes per cm³", "series": ["The inversion domain boundary of the type IDB* on (1 0 -1 0) in wurtzite GaN, by free carriers"], "definition": "The energy is the excess over the perfect crystal, for each unit of the fault's area. The two elements change places across the boundary, and one side is shifted by c/2, so that as built no like atoms bond. The carriers have a uniform background of opposite charge in place of dopants, in the neutral crystal's lattice. The smearing weakens their binding, and a deep level can draw only on the carriers of this short cell.", "method": "r²SCAN, with plane waves and PAW, in a periodic cell of 88 atoms with no vacuum, and two boundaries in its 61 Å. Its structure was searched for in the unstrained neutral crystal. The learned potential PET-MAD relaxed 4 shaken starts, and 4 in cells doubled in the plane. r²SCAN relaxed the ideal structure, the potential's lowest and a shake of the best, with the atoms and the cell's third vector free. No atom was added or removed. The best was then shaken and relaxed again with the free carriers, so a quite different form that this favours would be missed. The plane waves faded out smoothly about a cutoff of 510 eV, with Gaussian smearing of 0.1 eV, and energies are taken to zero width. It was relaxed on 16×10×1 k-points, and its energy is on 32×20×2. The DFT code's search for lower electronic states ran on each final structure, and included magnetic ones. HSE06 repeated it as single points on r²SCAN's structures, at 480 eV. HSE06 took the coarser mesh, and its energies add r²SCAN's change from that to the finer one. There is no spin–orbit coupling, and no vibration or temperature. Neighbours are listed out to 2.37 Å, or to 1.22 times the nearest one's distance if that is more.", "known_errors": "Boundaries of this sort haven't been checked against measurements. Cells half as long again moved 14 faults' energies by 1.2 mJ/m² (0.5%) on average, and at most by 9 (2.5%). A search with about three times the starts changed none of 19 boundaries drawn at random. The effect of strain or of carriers hasn't been checked against measurements.", "doubts": ["Some of these results are doubtful; see the notes after them."], "fault_energy_mJ_per_m2": {"r2SCAN": 323, "HSE06": 308, "PBEsol": null, "LDA": null}, "agreement": "The methods agree on the sign. They span 15, or 5% of their mean size.", "at_the_fault_r2SCAN": {"energy_for_each_cell_of_the_plane_meV": 332.8, "area_of_that_cell_ang2": 16.51, "on_the_coarser_mesh_mJ_per_m2": 323, "expansion_along_the_normal_ang": 0.046, "nearest_inequivalent_atoms": [{"element": "Ga", "height_ang": -4.62, "neighbours_ang": "3 N at 1.945, 1 N at 1.954", "bader_charge_e": 1.67}, {"element": "N", "height_ang": -4.62, "neighbours_ang": "3 Ga at 1.945, 1 Ga at 1.954", "bader_charge_e": -1.66}, {"element": "Ga", "height_ang": -3.71, "neighbours_ang": "2 N at 1.944, 2 N at 1.952", "bader_charge_e": 1.67}, {"element": "N", "height_ang": -3.7, "neighbours_ang": "2 Ga at 1.944, 2 Ga at 1.952", "bader_charge_e": -1.66}, {"element": "N", "height_ang": -1.86, "neighbours_ang": "2 Ga at 1.928, 1 Ga at 1.945, 1 Ga at 1.954", "bader_charge_e": -1.66}, {"element": "Ga", "height_ang": -1.85, "neighbours_ang": "2 N at 1.925, 1 N at 1.945, 1 N at 1.954", "bader_charge_e": 1.68}, {"element": "Ga", "height_ang": -0.98, "neighbours_ang": "2 N at 1.928, 1 N at 1.948, 1 N at 1.982", "bader_charge_e": 1.67}, {"element": "N", "height_ang": -0.97, "neighbours_ang": "2 Ga at 1.925, 1 Ga at 1.948, 1 Ga at 1.982", "bader_charge_e": -1.68}]}, "perfect_crystal_r2SCAN": {"space_group": "P6_3mc (186)", "unstrained_cell_to_which_the_indices_refer": {"a_ang": 3.184, "b_ang": 3.184, "c_ang": 5.184, "alpha": 90.0, "beta": 90.0, "gamma": 120.0}, "bulk_modulus_at_fixed_shape_and_sites_GPa": 197, "unstrained_gap_eV": 2.37, "atoms": [{"element": "Ga", "neighbours_ang": "3 N at 1.946, 1 N at 1.953", "bader_charge_e": 1.67}, {"element": "N", "neighbours_ang": "3 Ga at 1.946, 1 Ga at 1.953", "bader_charge_e": -1.66}]}, "structure_r2SCAN": {"space_group": "Pnnm (58)", "cell_ang": [[3.184, 0.0, 0.0], [0.0, 5.184, 0.0], [0.0, 0.0, 60.749]], "atoms_ang": ["Ga 0.000 -0.036 0.874", "N 0.000 3.195 0.874", "Ga 1.592 2.556 1.793", "N 1.592 0.602 1.793", "Ga 1.592 -0.036 3.631", "N 1.592 3.195 3.631", "Ga 0.000 2.555 4.550", "N 0.000 0.602 4.550", "Ga 0.000 -0.036 6.389", "N 0.000 3.195 6.388", "Ga 1.592 2.555 7.306", "N 1.592 0.602 7.308", "Ga 1.592 -0.035 9.148", "N 1.592 3.194 9.146", "Ga 0.000 2.551 10.057", "N 0.000 0.601 10.065", "Ga 0.000 -0.037 11.912", "N 0.000 3.202 11.899", "Ga 1.592 2.572 12.786", "N 1.592 0.590 12.794", "N 1.592 2.637 14.733", "Ga 1.592 0.655 14.741", "N 0.000 0.025 15.628", "Ga 0.000 3.264 15.615", "N 0.000 2.626 17.462", "Ga 0.000 0.676 17.470", "N 1.592 0.033 18.382", "Ga 1.592 3.262 18.379", "N 1.592 2.625 20.219", "Ga 1.592 0.672 20.221", "N 0.000 0.032 21.139", "Ga 0.000 3.263 21.139", "N 0.000 2.625 22.977", "Ga 0.000 0.671 22.977", "N 1.592 0.032 23.896", "Ga 1.592 3.263 23.896", "N 1.592 2.624 25.734", "Ga 1.592 0.671 25.734", "N 0.000 0.032 26.653", "Ga 0.000 3.263 26.653", "N 0.000 2.624 28.491", "Ga 0.000 0.671 28.491", "N 1.592 0.032 29.410", "Ga 1.592 3.263 29.410", "N 1.592 2.624 31.249", "Ga 1.592 0.671 31.248", "N 0.000 0.032 32.167", "Ga 0.000 3.263 32.168", "N 0.000 2.624 34.006", "Ga 0.000 0.671 34.006", "N 1.592 0.032 34.925", "Ga 1.592 3.263 34.924", "N 1.592 2.624 36.763", "Ga 1.592 0.671 36.763", "N 0.000 0.033 37.682", "Ga 0.000 3.264 37.680", "N 0.000 2.625 39.520", "Ga 0.000 0.670 39.522", "N 1.592 0.034 40.440", "Ga 1.592 3.268 40.431", "N 1.592 2.617 42.273", "Ga 1.592 0.672 42.287", "N 0.000 0.045 43.169", "Ga 0.000 3.247 43.161", "Ga 0.000 -0.020 45.115", "N 0.000 3.182 45.107", "Ga 1.592 2.555 45.989", "N 1.592 0.610 46.003", "Ga 1.592 -0.041 47.845", "N 1.592 3.193 47.836", "Ga 0.000 2.557 48.754", "N 0.000 0.602 48.756", "Ga 0.000 -0.037 50.596", "N 0.000 3.194 50.594", "Ga 1.592 2.556 51.513", "N 1.592 0.602 51.513", "Ga 1.592 -0.037 53.352", "N 1.592 3.194 53.351", "Ga 0.000 2.556 54.271", "N 0.000 0.602 54.270", "Ga 0.000 -0.036 56.109", "N 0.000 3.195 56.109", "Ga 1.592 2.556 57.028", "N 1.592 0.602 57.028", "Ga 1.592 -0.036 58.866", "N 1.592 3.195 58.866", "Ga 0.000 2.556 59.785", "N 0.000 0.602 59.785"]}, "notes_on_the_results": {"doubts": ["In HSE06 the DFT code warned of excitonic_instability. That is a numerical caution on a cell with little or no gap, and not a finding.", "PBEsol gave no result, as its run crashed, or ran out of time or memory.", "LDA gave no result, as its run crashed, or ran out of time or memory."]}, "run_times": ["r²SCAN relaxation of the perfect crystal, in the DFT code (4 atoms): 12 s on 8 vCPUs (AMD EPYC).", "a search of a boundary's structures on the learned potential PET-MAD (88 atoms): 112 s on 16 vCPUs (AMD EPYC).", "r²SCAN relaxation of a fault, with single points of it and of the perfect crystal, in the DFT code, in which at least one calculation stopped for want of memory (88 atoms): 1,019 s on 16 vCPUs (AMD EPYC).", "r²SCAN relaxation of a fault under its strain or carriers, with single points of it and of the perfect crystal, in the DFT code, in which at least one calculation stopped for want of memory (88 atoms): 3,292 s on 32 vCPUs (Intel Xeon).", "HSE06 single points on r²SCAN's structures, in the DFT code (88 atoms): 3,090 s on 32 vCPUs (Intel Xeon).", "PBEsol search for the perfect crystal's volume, in the DFT code (4 atoms): 4 s on 8 vCPUs (AMD EPYC).", "PBEsol single points on r²SCAN's structures, in the DFT code (88 atoms): 561 s on 32 vCPUs (Intel Xeon).", "LDA search for the perfect crystal's volume, in the DFT code (4 atoms): 4 s on 8 vCPUs (AMD EPYC).", "LDA single points on r²SCAN's structures, in the DFT code (88 atoms): 437 s on 32 vCPUs (AMD EPYC)."]}